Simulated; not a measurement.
{"material": "I4/mmm TiH₂(101) on P-4m2 AlGaAs₂(112) [zincblende (110)]", "family": "metals on semiconductors and insulators", "design": {"substrate": "AlGaAs2", "film": "TiH2", "fit": 1}, "method": "One abrupt interface between two stoichiometric slabs in vacuum, at 0 K, with the film strained to the substrate. Indices are on the axes of each space group's standard setting. Each crystal was relaxed beforehand in r²SCAN+rVV10 in VASP. The learned potential PET-MAD ranked its faces and endings, and with D3 chose the arrangement, and but for magnetic metals and some other magnets set the film's thinning and inner displacements and each slab's far face, which DFT holds as they are. r²SCAN+rVV10 in our DFT code (PAW, 480 eV, dipole correction) relaxed up to 6 Å on each side of the interface, and the same atoms of each slab alone, for up to three pairs of endings. The values are those of the pair with the highest work of separation less the cost of its two cuts, which is the potential's less what the bare slabs gain in DFT. Band edges are those of the unstrained bulk crystals in HSE06, plus any spin–orbit shift from r²SCAN in VASP, lined up by the atoms' potentials in each slab's middle, and followed to the interface along any field there.", "check_against_measurements": {"summary": "The barriers were compared with published measurements on 249 pairs, whatever face was measured and with a pair's two barriers related by its measured gap, and were 0.45 eV off for electrons and 0.53 for holes (root mean square), with the largest misses on wide gaps. Their differences between two substrates under one metal beat predicting none, though for electrons only narrowly without the gaps of over 5 eV, but those between two metals on one substrate didn't: they were 0.44 eV off against 0.38, though 70% of those measured at 0.2 eV or more had the right sign. The works were compared with those of 62 pairs, mostly from liquid drops on ceramics or glass and then raised by 28% (the median by which the solid metals' calculated surface energies exceed their liquids' measured surface tensions), and were 0.76 J/m² too high on average, most of all on nitrides, SiC and diamond, and their differences were worse than predicting none (1.04 against 0.54 J/m²). The dipole is unchecked. Where two metals' barriers were calculated to differ by 0.65 eV or more, the measured difference was typically a third of that, so a ranking of metals is the calculation's, and may not hold in real contacts. The 25 electron barriers that were calculated at 0.6 eV or less, with 1.5 eV or more for holes, were 0.5 eV too low on average. About a fifth of the library was added after this comparison: most of its magnets, ordered alloys and semimetals, every crystal of over 24 atoms, and those with Pr, Nd or a noble gas. Eleven electron barriers with those metals, seven of them Cr's, were then 0.77 eV off, or 0.43 without Cr on BN, which was 2.2 eV too low. Three more were stopped unfinished.", "properties": {"electron barrier": {"bar": "missed, with an error in a change of substrate of 0.63 eV, against a bar of 0.40 and 1.31 for predicting no change", "least_change_taken_as_resolved": "0.65 eV"}, "hole barrier": {"bar": "missed, with an error in a change of substrate of 0.80 eV, against a bar of 0.40 and 1.71 for predicting no change", "least_change_taken_as_resolved": "0.8 eV"}}, "failed": {"a barrier's change between two metals on one substrate": "an error of 0.44 eV, against a bar of 0.40 and 0.38 for predicting no change", "work of separation": "an error in a change of 1.04 J/m², against a bar of 0.45 and 0.54 for predicting no change"}}, "known_limit": "Against measurements of liquid metals on crystals with a gap, this method's works of separation did worse than predicting no change. They are those of ideal, clean faces, and can be many times the measured ones, above all on diamond, SiC and nitrides.", "warnings": ["AlGaAs₂ is a small ordered cell, which stands for a crystal whose mixed atoms are usually disordered. Its gap and band edges may differ from a random one's by a few tenths of an eV.", "Nothing tests how far the two crystals would react in time, or whether this interface could be grown. Other faces, endings or oxygen contents can give very different values."], "substrate": {"formula": "AlGaAs2", "space_group": "P-4m2", "lattice_lengths_A": [3.996, 3.996, 5.672], "face": "(112)", "cells_in_the_ending": 1, "outer_planes_before_relaxing": "AlGaAs₂, AlGaAs₂ at 2.0 Å", "on_the_relaxed_bare_face": "each element's outermost atom lies at a depth of 0.0 Å for As, 0.7 Å for Ga and 0.7 Å for Al", "hse06_gap_eV": 1.75, "r2scan_rvv10_gap_without_spin_orbit_coupling_eV": 1.46, "spin_orbit_coupling_included": true, "bare_ionisation_energy_eV": 5.47, "bare_electron_affinity_eV": 3.72}, "film": {"formula": "TiH2", "space_group": "I4/mmm", "lattice_lengths_A": [3.194, 3.194, 4.168], "face": "(101)", "cells_in_the_ending": 1, "outer_planes_before_relaxing": "H, Ti at 0.6 Å, H at 1.3 Å, H at 2.5 Å", "on_the_relaxed_bare_face": "each element's outermost atom lies at a depth of 0.0 Å for H and 0.9 Å for Ti", "note": "The lattice lengths are the unstrained crystal's, and the bare levels the strained film's.", "bare_work_function_eV": 4.21}, "fit": "11 cells of TiH₂(101) on 2 of AlGaAs₂(112), with [31-3] along [11-1], in 90.5 Å² and 220 atoms; the film is strained by +0.7% and −2.6% in the plane and +0.8% along its normal", "values": {"electron_barrier_eV": 0.64, "hole_barrier_eV": 1.11, "work_of_separation_J_per_m2": 0.99, "shortest_distance_across_A": 1.84, "interface_dipole_eV": -0.15}, "standard_errors": {}, "definitions": {"electron_barrier_eV": "The substrate's conduction edge less the Fermi level.", "hole_barrier_eV": "The Fermi level less the substrate's valence edge.", "work_of_separation_J_per_m2": "The energy to part the interface into two relaxed slabs, with the film still strained.", "shortest_distance_across_A": "The shortest distance between an atom of the substrate and one of the film.", "interface_dipole_eV": "How far joining raises the film's levels against the substrate's, from where a common vacuum level puts them."}, "search": ["the learned potential PET-MAD, with D3's dispersion, relaxed 32 placings, and has a work of separation of 1.01 J/m² for this one", "AlGaAs₂ ends, before relaxing and in one cell of its face, in AlGaAs₂, AlGaAs₂ at 2.0 Å", "TiH₂ ends, before relaxing and in one cell of its face, in H, Ti at 0.6 Å, H at 1.3 Å, H at 2.5 Å", "AlGaAs₂'s indices are on its ordered cell's axes, and its (112) is the (110) face of its parent zincblende"], "other_endings": [], "bonding": "shortest distance across 1.84 Å (H–Al, the film's atom first); contacts within 1.17 times their covalent radii and 0.7 Å of both atoms' shortest: Ti–As 8.8 per nm² at 2.60–3.10 Å, Ti–Ga 3.3 per nm² at 2.66–2.99 Å, Ti–Al 2.2 per nm² at 2.87–2.90 Å", "structure": {"cell_A": [[0.0, 8.007, 0.0], [-11.302, 0.0, 0.0], [0.0, 0.0, 44.8]], "symbols": "As Ga Al As As Ga Al As As Ga Al As As Ga Al As As Ga Al As As Ga Al As As Ga Al As As Ga Al As As Ga Al As As Ga Al As As Ga Al As As Ga Al As As Ga Al As As Ga Al As As Ga Al As As Ga Al As As Ga Al As As Ga Al As As Ga Al As As Ga Al As As Ga Al As As Ga Al As H Ti H H Ti H H Ti H H Ti H H Ti H H Ti H H Ti H H Ti H H Ti H H Ti H H Ti H H Ti H H Ti H H Ti H H Ti H H Ti H H Ti H H Ti H H Ti H H Ti H H Ti H H Ti H H Ti H H Ti H H Ti H H Ti H H Ti H H Ti H H Ti H H Ti H H Ti H H Ti H H Ti H H Ti H H Ti H H Ti H H Ti H H Ti H H Ti H H Ti H H Ti H H Ti H H Ti H H Ti H", "substrate_atoms": 88, "positions_from_the_learned_potential_A": [[-1.61, 1.96, 6.87], [-6.07, 3.95, 7.55], [-6.07, 7.97, 7.54], [-1.58, 5.96, 6.88], [-4.23, 7.96, 9.11], [-2.81, 1.95, 9.03], [-2.81, 5.96, 9.0], [-4.23, 3.96, 9.13], [-1.45, 5.95, 11.08], [-5.67, 7.95, 11.12], [-5.66, 3.96, 11.12], [-1.43, 1.96, 11.1], [-4.24, 3.95, 13.1], [-2.83, 5.95, 13.1], [-2.83, 1.95, 13.1], [-4.24, 7.96, 13.11], [-1.41, 1.96, 15.1], [-5.65, 3.96, 15.11], [-5.65, 7.96, 15.11], [-1.41, 5.96, 15.11], [-4.24, 7.97, 17.11], [-2.83, 1.96, 17.11], [-2.83, 5.97, 17.11], [-4.24, 3.97, 17.11], [-1.41, 5.97, 19.11], [-5.65, 7.98, 19.11], [-5.65, 3.97, 19.11], [-1.41, 1.97, 19.11], [-4.24, 3.98, 21.11], [-2.83, 5.98, 21.11], [-2.83, 1.98, 21.11], [-4.24, 7.99, 21.11], [-1.43, 1.99, 23.11], [-5.61, 3.99, 23.15], [-5.64, 7.99, 23.1], [-1.41, 5.95, 23.14], [-4.16, 7.99, 25.05], [-2.85, 2.04, 25.09], [-2.79, 6.0, 25.16], [-4.25, 4.02, 25.24], [-1.55, 6.1, 27.35], [-5.5, 7.77, 27.03], [-5.84, 3.9, 27.14], [-1.42, 2.01, 27.11], [-7.26, 1.96, 6.87], [-0.42, 3.95, 7.55], [-0.42, 7.97, 7.54], [-7.23, 5.96, 6.88], [-9.88, 7.96, 9.11], [-8.46, 1.95, 9.03], [-8.46, 5.96, 9.0], [-9.88, 3.96, 9.13], [-7.1, 5.95, 11.08], [-0.02, 7.95, 11.12], [-0.01, 3.96, 11.12], [-7.08, 1.96, 11.1], [-9.89, 3.95, 13.1], [-8.48, 5.95, 13.1], [-8.48, 1.95, 13.1], [-9.89, 7.96, 13.11], [-7.06, 1.96, 15.1], [-11.3, 3.96, 15.11], [0.0, 7.96, 15.11], [-7.06, 5.96, 15.11], [-9.89, 7.97, 17.11], [-8.48, 1.96, 17.11], [-8.48, 5.97, 17.11], [-9.89, 3.97, 17.11], [-7.06, 5.97, 19.11], [0.0, 7.98, 19.11], [-11.3, 3.97, 19.11], [-7.06, 1.97, 19.11], [-9.89, 3.98, 21.11], [-8.48, 5.98, 21.11], [-8.48, 1.98, 21.11], [-9.89, 7.99, 21.11], [-7.04, 1.99, 23.12], [-0.0, 3.95, 23.08], [-0.06, 7.98, 23.05], [-7.04, 5.99, 23.09], [-9.95, 7.94, 25.03], [-8.48, 1.86, 25.09], [-8.55, 5.97, 24.97], [-9.86, 3.93, 25.1], [-7.16, 6.0, 26.88], [-11.05, 0.18, 27.16], [-0.1, 4.05, 26.95], [-7.08, 1.75, 27.1], [-3.14, 4.48, 37.93], [-3.48, 6.19, 37.13], [-2.79, 2.84, 36.53], [-3.48, 6.26, 35.29], [-2.79, 2.91, 34.61], [-3.12, 4.66, 33.98], [-2.78, 3.01, 32.73], [-3.12, 4.76, 32.09], [-3.44, 6.5, 31.36], [-3.13, 4.83, 30.18], [-1.44, 4.36, 29.47], [-2.88, 3.23, 28.87], [-5.2, 6.66, 37.93], [-5.54, 0.37, 37.13], [-4.84, 5.03, 36.53], [-5.54, 0.44, 35.29], [-4.84, 5.1, 34.61], [-5.17, 6.84, 33.98], [-4.85, 5.18, 32.72], [-5.17, 6.91, 32.05], [-5.49, 0.65, 31.43], [-5.13, 6.94, 30.14], [-3.41, 6.59, 29.42], [-4.7, 5.31, 28.72], [-2.12, 7.39, 37.93], [-2.46, 1.1, 37.13], [-1.76, 5.76, 36.53], [-2.46, 1.16, 35.29], [-1.76, 5.82, 34.61], [-2.09, 7.57, 33.98], [-1.74, 5.92, 32.71], [-2.09, 7.68, 32.09], [-2.42, 1.41, 31.44], [-2.12, 7.79, 30.17], [-0.34, 7.16, 29.56], [-1.74, 6.06, 30.11], [-4.17, 1.56, 37.93], [-4.51, 3.28, 37.13], [-3.81, 7.94, 36.53], [-4.51, 3.35, 35.29], [-3.81, 0.0, 34.61], [-4.15, 1.75, 33.98], [-3.82, 0.07, 32.72], [-4.15, 1.83, 32.11], [-4.5, 3.58, 31.49], [-4.13, 1.92, 30.23], [-2.45, 1.52, 29.53], [-3.74, 0.36, 28.79], [-6.23, 3.75, 37.93], [-6.57, 5.47, 37.13], [-5.87, 2.12, 36.53], [-6.56, 5.53, 35.29], [-5.87, 2.19, 34.61], [-6.2, 3.93, 33.98], [-5.89, 2.27, 32.72], [-6.23, 4.03, 32.09], [-6.52, 5.75, 31.36], [-6.24, 4.06, 30.21], [-4.49, 3.69, 29.63], [-5.73, 2.46, 29.1], [-8.28, 5.93, 37.93], [-8.62, 7.65, 37.13], [-7.92, 4.3, 36.53], [-8.62, 7.71, 35.29], [-7.92, 4.37, 34.61], [-8.25, 6.12, 33.98], [-7.94, 4.45, 32.73], [-8.23, 6.19, 32.05], [-8.57, 7.91, 31.33], [-8.2, 6.19, 30.13], [-6.49, 5.72, 29.34], [-7.89, 4.47, 28.88], [-7.25, 0.84, 37.93], [-7.59, 2.55, 37.13], [-6.9, 7.21, 36.53], [-7.59, 2.62, 35.29], [-6.9, 7.28, 34.61], [-7.23, 1.02, 33.98], [-6.89, 7.35, 32.72], [-7.23, 1.08, 32.07], [-7.55, 2.81, 31.44], [-7.23, 1.07, 30.18], [-5.44, 0.71, 29.52], [-6.82, 7.52, 29.12], [-9.31, 3.02, 37.93], [-9.65, 4.74, 37.13], [-8.95, 1.39, 36.53], [-9.65, 4.8, 35.29], [-8.95, 1.46, 34.61], [-9.28, 3.2, 33.98], [-8.94, 1.51, 32.72], [-9.28, 3.25, 32.08], [-9.59, 4.99, 31.43], [-9.29, 3.23, 30.19], [-7.54, 2.78, 29.51], [-8.99, 1.67, 28.89], [-0.06, 5.2, 37.93], [-0.4, 6.92, 37.13], [-11.0, 3.57, 36.53], [-0.4, 6.99, 35.29], [-11.01, 3.64, 34.61], [-0.04, 5.39, 33.98], [-10.99, 3.71, 32.72], [-0.01, 5.45, 32.09], [-0.36, 7.19, 31.45], [-11.26, 5.4, 30.18], [-9.54, 4.97, 29.57], [-10.88, 3.87, 28.73], [-10.34, 0.11, 37.93], [-10.68, 1.83, 37.13], [-9.98, 6.48, 36.53], [-10.67, 1.89, 35.29], [-9.98, 6.55, 34.61], [-10.31, 0.29, 33.98], [-9.95, 6.62, 32.72], [-10.29, 0.35, 32.08], [-10.65, 2.08, 31.4], [-10.28, 0.35, 30.19], [-8.6, 7.92, 29.39], [-9.95, 6.65, 28.85], [-1.09, 2.29, 37.93], [-1.43, 4.01, 37.13], [-0.73, 0.66, 36.53], [-1.43, 4.08, 35.29], [-0.73, 0.73, 34.61], [-1.06, 2.48, 33.98], [-0.71, 0.82, 32.72], [-1.06, 2.57, 32.09], [-1.39, 4.31, 31.4], [-1.07, 2.67, 30.18], [-10.67, 2.09, 29.5], [-0.74, 0.9, 29.31]], "relaxed_positions_A": [[-1.61, 1.96, 6.87], [-6.07, 3.95, 7.55], [-6.07, 7.97, 7.54], [-1.58, 5.96, 6.88], [-4.23, 7.96, 9.11], [-2.81, 1.95, 9.03], [-2.81, 5.96, 9.0], [-4.23, 3.96, 9.13], [-1.45, 5.95, 11.08], [-5.67, 7.95, 11.12], [-5.66, 3.96, 11.12], [-1.43, 1.96, 11.1], [-4.24, 3.95, 13.1], [-2.83, 5.95, 13.1], [-2.83, 1.95, 13.1], [-4.24, 7.96, 13.11], [-1.41, 1.96, 15.1], [-5.65, 3.96, 15.11], [-5.65, 7.96, 15.11], [-1.41, 5.96, 15.11], [-4.24, 7.97, 17.11], [-2.83, 1.96, 17.11], [-2.83, 5.97, 17.11], [-4.24, 3.97, 17.11], [-1.41, 5.97, 19.11], [-5.65, 7.98, 19.11], [-5.65, 3.97, 19.11], [-1.41, 1.97, 19.11], [-4.24, 3.98, 21.11], [-2.83, 5.98, 21.11], [-2.83, 1.98, 21.11], [-4.24, 7.99, 21.11], [-1.44, 2.0, 23.12], [-5.61, 3.99, 23.16], [-5.64, 8.0, 23.11], [-1.41, 5.95, 23.13], [-4.14, 8.02, 25.04], [-2.85, 2.09, 25.13], [-2.78, 6.02, 25.16], [-4.28, 4.06, 25.26], [-1.61, 6.13, 27.37], [-5.43, 7.68, 27.05], [-5.91, 3.92, 27.17], [-1.39, 2.01, 27.12], [-7.26, 1.96, 6.87], [-0.42, 3.95, 7.55], [-0.42, 7.97, 7.54], [-7.23, 5.96, 6.88], [-9.88, 7.96, 9.11], [-8.46, 1.95, 9.03], [-8.46, 5.96, 9.0], [-9.88, 3.96, 9.13], [-7.1, 5.95, 11.08], [-0.02, 7.95, 11.12], [-0.01, 3.96, 11.12], [-7.08, 1.96, 11.1], [-9.89, 3.95, 13.1], [-8.48, 5.95, 13.1], [-8.48, 1.95, 13.1], [-9.89, 7.96, 13.11], [-7.06, 1.96, 15.1], [-11.3, 3.96, 15.11], [0.0, 7.96, 15.11], [-7.06, 5.96, 15.11], [-9.89, 7.97, 17.11], [-8.48, 1.96, 17.11], [-8.48, 5.97, 17.11], [-9.89, 3.97, 17.11], [-7.06, 5.97, 19.11], [0.0, 7.98, 19.11], [-11.3, 3.97, 19.11], [-7.06, 1.97, 19.11], [-9.89, 3.98, 21.11], [-8.48, 5.98, 21.11], [-8.48, 1.98, 21.11], [-9.89, 7.99, 21.11], [-7.06, 2.0, 23.13], [0.01, 3.95, 23.1], [-0.06, 7.99, 23.08], [-7.04, 5.99, 23.08], [-9.94, 7.93, 25.03], [-8.46, 1.85, 25.14], [-8.55, 5.95, 24.97], [-9.87, 3.92, 25.12], [-7.22, 6.04, 26.92], [-11.02, 0.16, 27.19], [-0.14, 4.1, 26.96], [-7.0, 1.72, 27.11], [-3.11, 4.49, 37.98], [-3.45, 6.2, 37.18], [-2.75, 2.85, 36.58], [-3.44, 6.27, 35.34], [-2.75, 2.92, 34.66], [-3.08, 4.67, 34.03], [-2.77, 3.02, 32.76], [-3.1, 4.78, 32.1], [-3.42, 6.51, 31.37], [-3.14, 4.84, 30.13], [-1.45, 4.36, 29.42], [-2.95, 3.21, 28.79], [-5.16, 6.67, 37.98], [-5.5, 0.38, 37.18], [-4.8, 5.04, 36.58], [-5.5, 0.45, 35.34], [-4.8, 5.11, 34.66], [-5.13, 6.85, 34.03], [-4.83, 5.18, 32.76], [-5.15, 6.91, 32.07], [-5.48, 0.64, 31.44], [-5.14, 6.94, 30.14], [-3.42, 6.6, 29.38], [-4.73, 5.29, 28.66], [-2.08, 7.4, 37.98], [-2.42, 1.11, 37.18], [-1.72, 5.76, 36.58], [-2.42, 1.17, 35.34], [-1.72, 5.83, 34.66], [-2.05, 7.58, 34.03], [-1.74, 5.93, 32.73], [-2.08, 7.69, 32.1], [-2.4, 1.41, 31.44], [-2.12, 7.78, 30.12], [-0.36, 7.14, 29.55], [-1.77, 6.04, 30.05], [-4.13, 1.57, 37.98], [-4.47, 3.29, 37.18], [-3.77, 7.95, 36.58], [-4.47, 3.36, 35.34], [-3.78, 0.01, 34.66], [-4.11, 1.76, 34.03], [-3.81, 0.08, 32.75], [-4.13, 1.84, 32.13], [-4.48, 3.59, 31.51], [-4.16, 1.92, 30.23], [-2.48, 1.53, 29.52], [-3.75, 0.39, 28.72], [-6.19, 3.76, 37.98], [-6.53, 5.47, 37.18], [-5.83, 2.13, 36.58], [-6.53, 5.54, 35.34], [-5.83, 2.2, 34.66], [-6.16, 3.94, 34.03], [-5.87, 2.27, 32.76], [-6.21, 4.03, 32.13], [-6.51, 5.75, 31.39], [-6.25, 4.04, 30.23], [-4.5, 3.7, 29.66], [-5.72, 2.47, 29.07], [-8.24, 5.94, 37.98], [-8.58, 7.66, 37.18], [-7.88, 4.31, 36.58], [-8.58, 7.72, 35.34], [-7.89, 4.38, 34.66], [-8.22, 6.12, 34.03], [-7.93, 4.44, 32.76], [-8.21, 6.19, 32.08], [-8.55, 7.9, 31.36], [-8.22, 6.18, 30.13], [-6.5, 5.7, 29.39], [-7.92, 4.45, 28.86], [-7.22, 0.85, 37.98], [-7.56, 2.56, 37.18], [-6.86, 7.22, 36.58], [-7.55, 2.63, 35.34], [-6.86, 7.29, 34.66], [-7.19, 1.03, 34.03], [-6.87, 7.35, 32.74], [-7.21, 1.07, 32.09], [-7.54, 2.81, 31.44], [-7.25, 1.06, 30.17], [-5.47, 0.72, 29.51], [-6.82, 7.51, 29.1], [-9.27, 3.03, 37.98], [-9.61, 4.75, 37.18], [-8.91, 1.4, 36.58], [-9.61, 4.81, 35.34], [-8.91, 1.47, 34.66], [-9.24, 3.21, 34.03], [-8.93, 1.5, 32.75], [-9.27, 3.24, 32.1], [-9.58, 4.98, 31.46], [-9.3, 3.21, 30.19], [-7.57, 2.77, 29.51], [-9.0, 1.68, 28.82], [-0.02, 5.21, 37.98], [-0.36, 6.93, 37.18], [-10.97, 3.58, 36.58], [-0.36, 7.0, 35.34], [-10.97, 3.65, 34.66], [0.0, 5.4, 34.03], [-10.98, 3.71, 32.75], [-0.01, 5.45, 32.11], [-0.36, 7.19, 31.46], [-11.29, 5.39, 30.15], [-9.56, 4.95, 29.6], [-10.9, 3.87, 28.71], [-10.3, 0.12, 37.98], [-10.64, 1.84, 37.18], [-9.94, 6.49, 36.58], [-10.64, 1.9, 35.34], [-9.94, 6.56, 34.66], [-10.27, 0.3, 34.03], [-9.94, 6.61, 32.75], [-10.28, 0.34, 32.09], [-10.64, 2.07, 31.41], [-10.29, 0.34, 30.18], [-8.61, 7.9, 29.38], [-9.97, 6.6, 28.8], [-1.05, 2.3, 37.98], [-1.39, 4.02, 37.18], [-0.69, 0.67, 36.58], [-1.39, 4.08, 35.34], [-0.69, 0.74, 34.66], [-1.02, 2.49, 34.03], [-0.7, 0.82, 32.74], [-1.05, 2.58, 32.1], [-1.38, 4.31, 31.4], [-1.07, 2.66, 30.15], [-10.67, 2.05, 29.48], [-0.76, 0.88, 29.26]], "largest_force_eV_per_A": 0.051}, "run_times": ["structure search with the learned potential PET-MAD and D3 (220 atoms): 440 s on 16 vCPUs (AMD EPYC).", "r²SCAN+rVV10 potentials and edges of a bulk crystal in our DFT code (4 atoms): 7 s on 16 vCPUs (Intel Xeon).", "HSE06 band edges of a bulk crystal in our DFT code (4 atoms): 9 s on 16 vCPUs (AMD EPYC).", "r²SCAN+rVV10 relaxation of a slab in our DFT code, 3 runs (88 to 220 atoms): 59 to 436 s each on 16 vCPUs (AMD EPYC, Intel Xeon).", "r²SCAN+rVV10 single point of a slab in our DFT code, 3 runs (88 to 220 atoms): 82 to 641 s each on 16 vCPUs (AMD EPYC, Intel Xeon)."]}